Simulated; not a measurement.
{"series": "B crossing amorphous alloys that are about half Co", "what_changes": "the other metal", "about": "These values are gathered from the members' own records, and the series may have further members that aren't given here. A pair of members is compared in the methods that have both. The methods disagree on it if two put it in opposite orders, each by more than any stated margin, and it's otherwise too close to tell if one is within that margin. Signs are counted likewise. A percentage is null where the mean size is within the margin. Agreement between methods doesn't show that they're right.", "quantities": [{"quantity": "the solution energy at a cell's lowest site, from the element's gas (or diamond, or α-boron), in eV", "methods_and_checks": ["Plane-wave PAW DFT in VASP 6.6.1, as means over periodic cells of 100 to 120 atoms that learned potentials quenched. The learned potential PET-OMat-S 1.0 mapped the guest's sites and hops. PBEsol chose among them, and relaxed the lowest site and the highest saddle. r²SCAN and RPBE are single points on those structures, scaled to their own volumes of the host, and may themselves prefer others. r²SCAN overstates this host's moments. No value includes vibrations, and the search can miss a lower site or chain. Between the cells of one glass, the activation energy of diffusion has a standard deviation of about 15%. The solution energy's is 0.06 eV for H in alloys and 0.2 eV in nitrides and carbides (of a typical 0.4 eV), 0.2 to 0.3 eV for N, O and F (about 10%), 0.3 to 0.4 eV for B, C and Cl (35 to 50%), and 0.2, 0.45 and 0.7 eV for He, S and Ar (about 20%). Br's is 0.7 eV, as large as its typical value. A smaller difference between two hosts may be chance. Its check against one experiment passed, which shows little. For B in a Ti–Ni glass, r²SCAN's activation energy of diffusion was 19% too low, and the effective barrier from D at 644 K was 3% too high, for marks of 25% that were set beforehand. That measurement was known to us, and the glass's own atoms probably move with the B. No other host or quantity was checked."], "members": [{"member": "amorphous Co₅₀Ti₅₀"}, {"member": "amorphous Co₅₅W₄₅"}]}, {"quantity": "the activation energy of permeation: the highest saddle on the lowest endless chain, from the element's gas (or diamond, or α-boron), in eV", "methods_and_checks": ["Plane-wave PAW DFT in VASP 6.6.1, as means over periodic cells of 100 to 120 atoms that learned potentials quenched. The learned potential PET-OMat-S 1.0 mapped the guest's sites and hops. PBEsol chose among them, and relaxed the lowest site and the highest saddle. r²SCAN and RPBE are single points on those structures, scaled to their own volumes of the host, and may themselves prefer others. r²SCAN overstates this host's moments. No value includes vibrations, and the search can miss a lower site or chain. Between the cells of one glass, the activation energy of diffusion has a standard deviation of about 15%. The solution energy's is 0.06 eV for H in alloys and 0.2 eV in nitrides and carbides (of a typical 0.4 eV), 0.2 to 0.3 eV for N, O and F (about 10%), 0.3 to 0.4 eV for B, C and Cl (35 to 50%), and 0.2, 0.45 and 0.7 eV for He, S and Ar (about 20%). Br's is 0.7 eV, as large as its typical value. A smaller difference between two hosts may be chance. Its check against one experiment passed, which shows little. For B in a Ti–Ni glass, r²SCAN's activation energy of diffusion was 19% too low, and the effective barrier from D at 644 K was 3% too high, for marks of 25% that were set beforehand. That measurement was known to us, and the glass's own atoms probably move with the B. No other host or quantity was checked."], "members": [{"member": "amorphous Co₅₀Ti₅₀"}, {"member": "amorphous Co₅₅W₄₅"}]}, {"quantity": "the activation energy of diffusion: the highest saddle on the lowest endless chain, over the lowest site, in eV", "methods_and_checks": ["Plane-wave PAW DFT in VASP 6.6.1, as means over periodic cells of 100 to 120 atoms that learned potentials quenched. The learned potential PET-OMat-S 1.0 mapped the guest's sites and hops. PBEsol chose among them, and relaxed the lowest site and the highest saddle. r²SCAN and RPBE are single points on those structures, scaled to their own volumes of the host, and may themselves prefer others. r²SCAN overstates this host's moments. No value includes vibrations, and the search can miss a lower site or chain. Between the cells of one glass, the activation energy of diffusion has a standard deviation of about 15%. The solution energy's is 0.06 eV for H in alloys and 0.2 eV in nitrides and carbides (of a typical 0.4 eV), 0.2 to 0.3 eV for N, O and F (about 10%), 0.3 to 0.4 eV for B, C and Cl (35 to 50%), and 0.2, 0.45 and 0.7 eV for He, S and Ar (about 20%). Br's is 0.7 eV, as large as its typical value. A smaller difference between two hosts may be chance. Its check against one experiment passed, which shows little. For B in a Ti–Ni glass, r²SCAN's activation energy of diffusion was 19% too low, and the effective barrier from D at 644 K was 3% too high, for marks of 25% that were set beforehand. That measurement was known to us, and the glass's own atoms probably move with the B. No other host or quantity was checked."], "members": [{"member": "amorphous Co₅₀Ti₅₀"}, {"member": "amorphous Co₅₅W₄₅"}]}]}